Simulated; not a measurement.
{"reaction": "MoH2Cp2 + H2O2 → MoH(OOH)Cp2 + H2", "what": "Protolysis in the gas: the OOH of H2O2 takes the place of H on Mo, and that leaves with its H.", "abbreviations": {"Cp": "cyclopentadienyl, C5H5"}, "about": "One reaction of two uncharged molecules in the gas. The first is a precursor for atomic layer or chemical vapour deposition, a fragment of one or the product of its earlier exchanges, and the other a co-reactant, etchant, by-product or radical that it may meet. Such reactions run where doses overlap, and are only analogues of those on a surface. The reaction was listed by rule, so the same pair may react faster in another way, and its molecules may never have been made. Each is taken as a monomer, though some, such as BH3 and many of Al's, dimerise. Formulas show which atoms are joined, and no multiple bonds.", "method": {"program": "PySCF 2.15.1, in Gaussian basis sets with density fitting. Elements beyond Kr have scalar-relativistic core potentials, and lighter ones no relativity.", "search": "The learned potential OrbMol-v2 searched each molecule's shapes, conformers and spins. It sought the path from random guesses with the bonds half made, and by drawing the free molecules together, and followed each saddle down on both sides. Isomers of one complex are taken to interconvert freely.", "structures": "The lowest few forms of each molecule and the lowest path's saddles were relaxed in ωB97X-D3(BJ), in def2-TZVP with def2-SVP on C and H. So were that path's intermediates, and the reactants' complex and the deepest one where the potential binds them by over 34 kJ/mol, in one whole spin. That functional also gave the harmonic vibrations (by finite differences), the dipoles, the Mayer bond orders and the Hirshfeld charges, whose free atoms are spherical, spin-restricted Hartree–Fock ones.", "energies": "Single points on those structures in def2-TZVPD, with no counterpoise correction. ωB97M-V is the main method, and each molecule has the spin that is lowest in it. Open shells are unrestricted, and so is a singlet saddle, pair's complex or molecule with a partly filled d shell, where ωB97X-D3(BJ) finds that lower. Those states were tested for stability only in that functional, from which the others start. The d⁰ molecules of Cr, Ru and Os were tested too, unless a doubt says otherwise, but are taken as open shells only where all four functionals prefer that by 8 kJ/mol or more, since exact exchange favours it. Other singlet molecules are restricted and untested. r²SCAN has no exact exchange, and usually puts barriers too low. Spin–orbit coupling is left out, but for the levels of free O, OH and halogen atoms, which are from separate first-order PBE0 runs in our DFT code.", "thermal_terms": "Ideal gases at 1 bar, of rigid rotors with unscaled harmonic vibrations, each in one conformer. The entropy of modes under about 100 cm⁻¹ is damped by Grimme's formula. All the methods share these terms.", "rates": "Transition-state theory from the free reactants over each saddle, with Eckart's tunnelling. That is in series with their meeting, as hard spheres 5 Å across, and with the products' parting, by detailed balance with such a meeting (or for a single product, with its falling apart at kT/h). They're forward rates, in the limit of high pressure, with any complex in a steady state. An error of 10 kJ/mol changes one eightfold at 300 °C. The shared entropies' error can be tenfold too, and isn't in the spread."}, "known_errors": ["Against measurements on small molecules, ωB97M-V missed three of our five marks. Its reaction enthalpies are off by 7 kJ/mol on average (8%) in 27 cases with no transition metal, which passed, and by 20 (24%) in 14 with one, which missed. Its 16 rates of abstraction are off threefold on average, which passed. Its 12 other rates are off twentyfold, and their changes between like cases by 106%, which missed. The worst are its only two of transition metals: Ti(NMe2)4 with NH3 is ten million times too slow, for no known reason, and Fe(CO)4 with H2, which changes spin, 20,000 times too fast. Its 20 activation energies are off by 7 kJ/mol (42%), which missed. In that order CCSD(T), which lacks that Ti case, is off by 6%, 16%, elevenfold, eightfold and 21%. Four more cases have no calculated rate. Nearly all the rates are of silanes and germanes, and none is of Mo, W, Ru, Rh or Ir, nor of an exchange between centres, a silylation, an addition to an oxo or a transfer of O.", "In 47 random cases with a rate, most of them small, a separate search from other random starts gave one over ten times higher in 1 (2%), by 300,000 times, and over ten times lower in 2.", "DFT refines only the potential's lowest saddle for a stage, unless that fails. "], "molecules": {"MoH2Cp2": {"spin": "singlet", "reacting_bonds": ["Mo–H 1.67 Å, order 0.84"], "charges_e": ["Mo +0.35"], "dipole_D": 1.38, "symmetry_number": 2}, "H2O2": {"spin": "singlet", "reacting_bonds": ["H–O 0.97 Å, order 0.98"], "dipole_D": 1.85, "symmetry_number": 2}, "MoH(OOH)Cp2": {"spin": "singlet", "reacting_bonds": ["Mo–O 2.01 Å, order 0.79; summed over that group's 2 donor atoms, 0.83"], "charges_e": ["Mo +0.47"], "dipole_D": 2.03, "symmetry_number": 1}, "H2": {"spin": "singlet", "reacting_bonds": ["H–H 0.76 Å, order 1.00"], "dipole_D": 0.0, "symmetry_number": 2}}, "reaction_enthalpy_at_298_K_kJ_mol": {"ωB97M-V": -5.0, "PW6B95-D3(BJ)": -9.7, "PBE0-D3(BJ)": 3.3, "r²SCAN-D4": -26.2, "range": "29.5 kJ/mol, 267% of their mean size", "signs": "differ"}, "of_which_zero_point_kJ_mol": -17.8, "reaction_entropy_at_298_K_J_mol_K": -44.7, "ωB97M-V_reaction_free_energy_at_1_bar_kJ_mol": {"100 °C": 11.8, "200 °C": 16.0, "300 °C": 19.9, "400 °C": 23.5}, "paths": [{"whole_spin": "singlet", "tries": 192, "path": "The lowest found. A lower one may exist.", "stages": [{"saddle_between": "the reactants' complex and the products' complex, by descents in DFT", "imaginary_mode_cm-1": "926i", "enthalpy_over_the_free_reactants_at_298_K_kJ_mol": {"ωB97M-V": 198.5, "PW6B95-D3(BJ)": 186.8, "PBE0-D3(BJ)": 192.0, "r²SCAN-D4": 166.3, "range": "32.2 kJ/mol, 17% of their mean size", "signs": "agree"}, "of_which_zero_point_kJ_mol": -11.2, "entropy_at_298_K_J_mol_K": -146.1, "parting": ["Mo–H 2.36 Å, order 0.32", "H–O 1.43 Å, order 0.19"], "forming": ["Mo–O 2.66 Å, order 0.30; summed over that group's 2 donor atoms, 0.33", "H–H 0.90 Å, order 0.65"], "other_bonds_between_the_two": ["Mo–H 2.44 Å, order 0.15"], "charge_on_the_first_reactants_atoms_e": 0.37, "structure_Å": "Mo 0.00 0.00 0.00; C -0.89 -2.04 0.55; H -1.70 -2.18 1.26; C 0.51 -1.98 0.87; H 0.95 -2.11 1.86; C 1.22 -1.82 -0.37; H 2.30 -1.81 -0.49; C 0.26 -1.76 -1.44; H 0.46 -1.60 -2.49; C -1.02 -1.91 -0.85; H -1.96 -1.80 -1.39; C 2.02 0.90 0.00; H 2.93 0.34 -0.21; C 1.43 1.10 1.29; H 1.81 0.73 2.24; C 0.32 1.98 1.11; H -0.34 2.35 1.90; C 0.23 2.30 -0.27; H -0.58 2.86 -0.74; C 1.26 1.64 -0.97; H 1.41 1.68 -2.05; H -2.23 0.77 0.02; H -0.93 0.09 1.35; O -1.00 1.68 -2.94; H -1.52 1.56 -3.75; O -1.50 0.60 -2.12; H -2.11 0.87 -0.86"}], "lowest_complexes_found": [{"what": "the reactants' complex", "enthalpy_over_the_free_reactants_at_298_K_kJ_mol": {"ωB97M-V": -34.0, "PW6B95-D3(BJ)": -32.2, "PBE0-D3(BJ)": -34.1, "r²SCAN-D4": -34.6, "range": "2.4 kJ/mol, 7% of their mean size", "signs": "agree"}, "entropy_at_298_K_J_mol_K": -136.1, "parting": ["Mo–H 1.68 Å, order 0.83", "H–O 0.99 Å, order 0.91"], "forming": ["Mo–O 3.61 Å, order 0.00", "H–H 1.79 Å, order 0.05"], "charge_on_the_first_reactants_atoms_e": 0.08}]}], "rates": {"°C": [100, 200, 300, 400], "log10_rate_constant_cm3_per_molecule_and_s": {"ωB97M-V": [-41.6, -35.7, -31.8, -29.0], "PW6B95-D3(BJ)": [-40.0, -34.5, -30.8, -28.1], "PBE0-D3(BJ)": [-40.7, -35.0, -31.2, -28.5], "r²SCAN-D4": [-37.1, -32.2, -28.9, -26.5], "range": [4.5, 3.5, 2.9, 2.5]}, "ωB97M-V_log10_chance_per_collision": [-32.2, -26.4, -22.5, -19.8], "ωB97M-V_limited_at_300_°C_by": "a saddle", "ωB97M-V_tunnelling_factor_at_the_highest_saddle": [1.8, 1.4, 1.3, 1.2]}, "run_times": ["search over shapes, conformers and spins, with the learned potential OrbMol-v2, 3 runs (2 to 23 atoms): 12 to 127 s each on 4 vCPUs (AMD EPYC, Intel Xeon).", "ωB97X-D3(BJ) relaxations and vibrations, and single points in four functionals, in PySCF (23 atoms): 2,501 s on 8 vCPUs (AMD EPYC).", "ωB97X-D3(BJ) relaxations and vibrations, and single points in four functionals, in PySCF, 2 runs (2 to 4 atoms): 8 to 23 s each on 4 vCPUs (AMD EPYC).", "search over shapes, conformers and spins, with the learned potential OrbMol-v2 (25 atoms): 177 s on 16 vCPUs (Intel Xeon).", "ωB97X-D3(BJ) relaxations and vibrations, and single points in four functionals, in PySCF (25 atoms): 4,665 s on 16 vCPUs (Intel Xeon).", "search for a reaction's path, with the learned potential OrbMol-v2, 2 runs (27 atoms): 1,014 to 1,840 s each on 16 vCPUs (AMD EPYC, Intel Xeon).", "ωB97X-D3(BJ) saddle search and vibrations, and single points in four functionals, in PySCF (27 atoms): 6,747 s on 16 vCPUs (AMD EPYC).", "ωB97X-D3(BJ) relaxation of a complex, its vibrations, and single points in four functionals, in PySCF (27 atoms): 3,042 s on 16 vCPUs (AMD EPYC)."]}